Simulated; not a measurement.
{"formula": "Rb2InAt6O18", "space_group": "R-3", "property": "magnetic ground state among collinear orders", "method": {"name": "r²SCAN", "program": "dft", "known_error": "On oxides and halides that come out as metals without a U in our tests, it told rightly whether a magnet has a net moment or is an antiferromagnet in 25 of 44, and gave moments to 32 of 38 that have no magnetic order."}, "notes": ["The moments are spins alone, and a site's is that within a sphere whose radius is about 0.4 of its atom's shortest bond.", "A label such as O1 counts that element's sites, in the structure's order.", "The values with spin–orbit coupling rest on a further run, with no atom moved and the spins started along c. All the others leave it out.", "Nearly all the compounds of At from which the hull is built are copies of like elements' compounds, so a missing competing phase is likelier than usual.", "Spin–orbit coupling, left out unless a result names it, is strong in At. In our r²SCAN tests it raised four astatides' formation energies by 0.2 eV per At atom, lowered KAtF₄'s by as much, and narrowed the astatides' gaps by up to 0.9 eV.", "Without a U, r²SCAN can turn an insulating oxide or halide with moments into a metal.", "r²SCAN can give a metal moments that are too large, or that the real one lacks, and can choose the wrong order."], "caution": "Some of these results are doubtful; see the notes after them.", "structure": {"cell": {"a": 11.498, "c": 11.151}, "sites": [["Rb", "6c", 0, 0, 0.3375], ["In", "3a", 0, 0, 0], ["At", "18f", 0.0225, 0.3834, 0.7871], ["O", "18f", 0.0297, 0.5736, 0.3783], ["O", "18f", 0.0649, 0.164, 0.1207], ["O", "18f", 0.0766, 0.5566, 0.1175]], "relaxed_in": "r²SCAN", "starting_structure": "a guess, made by putting other elements into another crystal's structure, with its cell estimated from like compounds, by learned potentials and a fit to DFT's volumes"}, "values": {"magnetic_order": "ferromagnetic", "kind_of_order_is_decided_in_this_method": false, "net_moment_μB_per_formula_unit": 0.99, "magnetisation_T": 0.027, "site_moments_μB": {"O1": 0.07, "O3": 0.06}, "spin_polarisation_at_fermi_level_percent": -71, "whole_band_gap_of_the_insulating_spin_eV": 3.18, "with_spin_orbit": {"net_spin_moment_μB_per_formula_unit": 0.99}, "without_it_on_the_same_k_points": {"net_spin_moment_μB_per_formula_unit": 0.99}, "list_of_orders": [{"order": "parallel spins", "energy_meV_per_magnetic_atom": 0}, {"order": "no moments", "energy_meV_per_magnetic_atom": 1.2}]}, "ground_state": {"method": "r²SCAN", "program": "dft", "energy_above_hull_meV_per_atom": 64}, "notes_on_the_results": {"notes": ["By their coarse meshes of k-points, the list's energies can be several meV off.", "The polarisation is averaged over about 0.1 eV, and is negative since it favours the minority spin.", "The magnetic order is undecided, since the lowest states are too close to rank with confidence. One of them has no moments, and the values are for another.", "This is the lowest state found from eight collinear starts. The list's distances and energies, per magnetic atom, are from rougher runs with fewer k-points, on the structure relaxed from parallel spins. With the full k-points, and relaxed only where that promised a gain, the best other state lies 1.1 meV per magnetic atom higher. The atoms that count as magnetic here are 2/3 of the O.", "The ground state's Fermi level lies about 0.1 eV below a gap of about 3.0 eV, with 1 hole between them for every 27 atoms. A functional without exact exchange, or a high symmetry, can spread out a carrier that the real crystal traps. It is a half-metal, with its gap in the majority spin. The polarisation's average reaches an edge of that gap, so the polarisation isn't a half-metal's 100% in the other spin, and the crystal may only be near one."]}}